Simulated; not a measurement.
{"material": "P6₄22 TaSi₂(0001) on P-4m2 AlInAs₂(100) [zincblende (110)]", "family": "metals on semiconductors and insulators", "design": {"substrate": "AlInAs2", "film": "TaSi2", "fit": 1}, "method": "One abrupt interface between two stoichiometric slabs in vacuum, at 0 K, with the film strained to the substrate. Indices are on the axes of each space group's standard setting. Each crystal was relaxed beforehand in r²SCAN+rVV10 in VASP. The learned potential PET-MAD ranked its faces and endings, and with D3 chose the arrangement, and but for magnetic metals and some other magnets set the film's thinning and inner displacements and each slab's far face, which DFT holds as they are. r²SCAN+rVV10 in our DFT code (PAW, 480 eV, dipole correction) relaxed up to 6 Å on each side of the interface, and the same atoms of each slab alone, for up to three pairs of endings. The values are those of the pair with the highest work of separation less the cost of its two cuts, which is the potential's less what the bare slabs gain in DFT. Band edges are those of the unstrained bulk crystals in HSE06, plus any spin–orbit shift from r²SCAN in VASP, lined up by the atoms' potentials in each slab's middle, and followed to the interface along any field there.", "check_against_measurements": {"summary": "The barriers were compared with published measurements on 249 pairs, whatever face was measured and with a pair's two barriers related by its measured gap, and were 0.45 eV off for electrons and 0.53 for holes (root mean square), with the largest misses on wide gaps. Their differences between two substrates under one metal beat predicting none, though for electrons only narrowly without the gaps of over 5 eV, but those between two metals on one substrate didn't: they were 0.44 eV off against 0.38, though 70% of those measured at 0.2 eV or more had the right sign. The works were compared with those of 62 pairs, mostly from liquid drops on ceramics or glass and then raised by 28% (the median by which the solid metals' calculated surface energies exceed their liquids' measured surface tensions), and were 0.76 J/m² too high on average, most of all on nitrides, SiC and diamond, and their differences were worse than predicting none (1.04 against 0.54 J/m²). The dipole is unchecked. Where two metals' barriers were calculated to differ by 0.65 eV or more, the measured difference was typically a third of that, so a ranking of metals is the calculation's, and may not hold in real contacts. The 25 electron barriers that were calculated at 0.6 eV or less, with 1.5 eV or more for holes, were 0.5 eV too low on average. About a fifth of the library was added after this comparison: most of its magnets, ordered alloys and semimetals, every crystal of over 24 atoms, and those with Pr, Nd or a noble gas. Eleven electron barriers with those metals, seven of them Cr's, were then 0.77 eV off, or 0.43 without Cr on BN, which was 2.2 eV too low. Three more were stopped unfinished.", "properties": {"electron barrier": {"bar": "missed, with an error in a change of substrate of 0.63 eV, against a bar of 0.40 and 1.31 for predicting no change", "least_change_taken_as_resolved": "0.65 eV"}, "hole barrier": {"bar": "missed, with an error in a change of substrate of 0.80 eV, against a bar of 0.40 and 1.71 for predicting no change", "least_change_taken_as_resolved": "0.8 eV"}}, "failed": {"a barrier's change between two metals on one substrate": "an error of 0.44 eV, against a bar of 0.40 and 0.38 for predicting no change", "work of separation": "an error in a change of 1.04 J/m², against a bar of 0.45 and 0.54 for predicting no change"}}, "known_limit": "Against measurements of liquid metals on crystals with a gap, this method's works of separation did worse than predicting no change. They are those of ideal, clean faces, and can be many times the measured ones, above all on diamond, SiC and nitrides.", "warnings": ["Under this face, AlInAs₂'s ordered cell has planes with unlike shares of In and Al, where a random alloy's are alike. So its bare levels and the values belong to this ordering and ending, and needn't be the alloy's.", "AlInAs₂ is a small ordered cell, which stands for a crystal whose mixed atoms are usually disordered. Its gap and band edges may differ from a random one's by a few tenths of an eV.", "Nothing tests how far the two crystals would react in time, or whether this interface could be grown. Other faces, endings or oxygen contents can give very different values."], "substrate": {"formula": "AlInAs2", "space_group": "P-4m2", "lattice_lengths_A": [4.14, 4.14, 5.898], "face": "(100)", "cells_in_the_ending": 1, "outer_planes_before_relaxing": "AlAs, InAs at 2.1 Å", "on_the_relaxed_bare_face": "each element's outermost atom lies at a depth of 0.0 Å for As, 0.8 Å for Al and 2.2 Å for In", "hse06_gap_eV": 1.4, "r2scan_rvv10_gap_without_spin_orbit_coupling_eV": 1.22, "spin_orbit_coupling_included": true, "bare_ionisation_energy_eV": 5.45, "bare_electron_affinity_eV": 4.05}, "film": {"formula": "TaSi2", "space_group": "P6_422", "lattice_lengths_A": [4.767, 4.767, 6.553], "face": "(0001)", "cells_in_the_ending": 1, "outer_planes_before_relaxing": "TaSi₂, TaSi₂ at 2.2 Å", "on_the_relaxed_bare_face": "each element's outermost atom lies at a depth of 0.0 Å for Si and 0.2 Å for Ta", "note": "The lattice lengths are the unstrained crystal's, and the bare levels the strained film's.", "bare_work_function_eV": 4.26}, "fit": "5 cells of TaSi₂(0001) on 4 of AlInAs₂(100), with [1-100] along [010], in 97.7 Å² and 186 atoms; the film is strained by +0.3% and −1.0% in the plane and +0.3% along its normal", "values": {"electron_barrier_eV": 0.61, "hole_barrier_eV": 0.78, "work_of_separation_J_per_m2": 1.57, "shortest_distance_across_A": 2.39, "interface_dipole_eV": -0.4}, "standard_errors": {"work_of_separation_J_per_m2": 0.01, "electron_barrier_eV": 0.08, "hole_barrier_eV": 0.08, "interface_dipole_eV": 0.13, "shortest_distance_across_A": 0.02}, "definitions": {"electron_barrier_eV": "The substrate's conduction edge less the Fermi level.", "hole_barrier_eV": "The Fermi level less the substrate's valence edge.", "work_of_separation_J_per_m2": "The energy to part the interface into two relaxed slabs, with the film still strained.", "shortest_distance_across_A": "The shortest distance between an atom of the substrate and one of the film.", "interface_dipole_eV": "How far joining raises the film's levels against the substrate's, from where a common vacuum level puts them.", "standard_errors": "Rough allowances for tied endings, a field in a slab, charge in r²SCAN's bands or a semimetal's gap on the k-mesh. They aren't statistical, and leave out the method's own error."}, "search": ["the learned potential PET-MAD, with D3's dispersion, relaxed 32 placings of 2 pairs of endings, and has a work of separation of 1.69 J/m² for this one", "AlInAs₂ ends, before relaxing and in one cell of its face, in AlAs, InAs at 2.1 Å", "TaSi₂ ends, before relaxing and in one cell of its face, in TaSi₂, TaSi₂ at 2.2 Å", "AlInAs₂'s indices are on its ordered cell's axes, and its (100) is the (110) face of its parent zincblende", "TaSi₂ is chiral, and the search may have laid it in either hand"], "other_endings": ["in the same DFT with AlInAs₂ ending in InAs, AlAs at 2.1 Å, which ranks 0.03 J/m² behind: electron barrier 0.46 eV, hole barrier 0.94 eV, dipole −0.13 eV and work of separation 1.55 J/m², with a bare ionisation energy of 5.33 eV for AlInAs₂ and Si–As nearest across (its joined cell's furthest atom, of As, moved 1.05 Å; less sure, for the start of a reaction or of mixing)", "another pair of endings ties with the first, in this ranking or in the potential's alone, so its values could have come first"], "bonding": "shortest distance across 2.39 Å (Si–As, the film's atom first); contacts within 1.17 times their covalent radii and 0.7 Å of both atoms' shortest: Si–As 2.0 per nm² at 2.39–2.62 Å, Si–Al 5.1 per nm² at 2.47–2.69 Å, Ta–As 4.1 per nm² at 2.58–2.81 Å, Ta–Al 3.1 per nm² at 2.77–2.90 Å", "structure": {"cell_A": [[-8.28, 0.0, 0.0], [-4.14, -11.796, 0.0], [0.0, 0.0, 50.4]], "symbols": "In As Al As In As Al As In As Al As In As Al As In As Al As In As Al As In As Al As In As Al As In As Al As In As Al As In As Al As In As Al As In As Al As In As Al As In As Al As In As Al As In As Al As In As Al As In As Al As In As Al As In As Al As In As Al As In As Al As In As Al As Ta Si Si Ta Si Si Ta Si Si Ta Si Si Ta Si Si Ta Si Si Ta Si Si Ta Si Si Ta Si Si Ta Si Si Ta Si Si Ta Si Si Ta Si Si Ta Si Si Ta Si Si Ta Si Si Ta Si Si Ta Si Si Ta Si Si Ta Si Si Ta Si Si Ta Si Si Ta Si Si Ta Si Si Ta Si Si Ta Si Si Ta Si Si Ta Si Si Ta Si Si Ta Si Si", "substrate_atoms": 96, "positions_from_the_learned_potential_A": [[-8.28, -6.34, 7.77], [-6.21, -1.82, 7.12], [-6.21, -2.95, 9.3], [-8.28, -4.3, 9.36], [-8.28, -5.91, 11.46], [-6.21, -1.63, 11.42], [-6.21, -2.95, 13.5], [-8.28, -4.3, 13.5], [-8.28, -5.9, 15.57], [-6.21, -1.6, 15.57], [-6.21, -2.95, 17.64], [-8.28, -4.3, 17.64], [-8.28, -5.9, 19.71], [-6.21, -1.6, 19.71], [-6.21, -2.95, 21.78], [-8.28, -4.3, 21.78], [-8.28, -5.9, 23.85], [-6.21, -1.6, 23.85], [-6.21, -2.98, 25.88], [-8.27, -4.32, 25.94], [-8.21, -6.06, 27.92], [-6.27, -1.54, 27.87], [-6.61, -2.84, 29.9], [-8.41, -4.48, 29.94], [-4.14, -6.34, 7.77], [-2.07, -1.82, 7.12], [-2.07, -2.95, 9.3], [-4.14, -4.3, 9.36], [-4.14, -5.91, 11.46], [-2.07, -1.63, 11.42], [-2.07, -2.95, 13.5], [-4.14, -4.3, 13.5], [-4.14, -5.9, 15.57], [-2.07, -1.6, 15.57], [-2.07, -2.95, 17.64], [-4.14, -4.3, 17.64], [-4.14, -5.9, 19.71], [-2.07, -1.6, 19.71], [-2.07, -2.95, 21.78], [-4.14, -4.3, 21.78], [-4.14, -5.9, 23.85], [-2.07, -1.6, 23.85], [-2.07, -2.98, 25.9], [-4.14, -4.3, 25.95], [-4.06, -5.8, 28.1], [-2.16, -1.64, 27.96], [-2.04, -2.91, 30.06], [-4.45, -4.03, 30.15], [-4.14, -0.44, 7.77], [-6.21, -7.72, 7.12], [-6.21, -8.85, 9.3], [-8.28, -10.2, 9.36], [-4.14, -0.01, 11.46], [-6.21, -7.53, 11.42], [-6.21, -8.85, 13.5], [-8.28, -10.2, 13.5], [-4.14, 0.0, 15.57], [-6.21, -7.5, 15.57], [-6.21, -8.85, 17.64], [-8.28, -10.2, 17.64], [-4.14, 0.0, 19.71], [-6.21, -7.5, 19.71], [-6.21, -8.85, 21.78], [-8.28, -10.2, 21.78], [-4.14, 0.0, 23.85], [-6.21, -7.5, 23.85], [-6.2, -8.81, 25.94], [-8.27, -10.18, 25.94], [-8.32, -11.79, 28.02], [-6.06, -7.52, 28.08], [-5.9, -8.93, 30.13], [-8.21, -10.02, 29.93], [-8.28, -0.44, 7.77], [-10.35, -7.72, 7.12], [-10.35, -8.85, 9.3], [-4.14, -10.2, 9.36], [-8.28, -0.01, 11.46], [-10.35, -7.53, 11.42], [-10.35, -8.85, 13.5], [-4.14, -10.2, 13.5], [0.0, 0.0, 15.57], [-10.35, -7.5, 15.57], [-10.35, -8.85, 17.64], [-4.14, -10.2, 17.64], [0.0, 0.0, 19.71], [-10.35, -7.5, 19.71], [-10.35, -8.85, 21.78], [-4.14, -10.2, 21.78], [0.0, 0.0, 23.85], [-10.35, -7.5, 23.85], [-10.36, -8.85, 25.9], [-4.16, -10.17, 25.89], [-0.11, -0.05, 27.87], [-10.36, -7.5, 27.96], [-10.34, -8.68, 30.13], [-3.85, -10.52, 30.06], [-3.49, -0.4, 43.18], [-8.98, -9.81, 43.28], [-2.14, -2.79, 43.28], [-1.43, -1.58, 41.08], [-4.25, -1.58, 41.08], [-6.88, -11.01, 41.07], [-3.5, -2.76, 38.9], [-4.9, -0.45, 38.91], [-2.09, -0.35, 38.9], [-3.5, -0.41, 36.72], [-9.04, -9.78, 36.73], [-2.09, -2.81, 36.73], [-1.44, -1.57, 34.58], [-4.26, -1.58, 34.55], [-6.86, -11.02, 34.55], [-3.49, -2.76, 32.42], [-4.82, -0.43, 32.34], [-2.17, -0.39, 32.33], [-7.63, -2.76, 43.18], [-0.7, -0.37, 43.28], [-6.28, -5.15, 43.28], [-5.57, -3.94, 41.08], [-8.39, -3.94, 41.08], [-6.88, -1.58, 41.07], [-7.64, -5.12, 38.9], [-9.04, -2.81, 38.91], [-6.23, -2.71, 38.9], [-7.64, -2.76, 36.72], [-0.76, -0.34, 36.73], [-6.22, -5.16, 36.7], [-5.58, -3.94, 34.48], [-8.41, -3.92, 34.55], [-6.9, -1.54, 34.54], [-7.67, -5.09, 32.42], [-9.05, -2.74, 32.37], [-6.33, -2.64, 32.38], [-7.63, -7.48, 43.18], [-8.98, -5.09, 43.28], [-6.28, -9.87, 43.28], [-5.57, -8.66, 41.08], [-8.39, -8.66, 41.08], [-6.88, -6.3, 41.07], [-7.64, -9.84, 38.9], [-9.04, -7.53, 38.91], [-6.23, -7.43, 38.9], [-7.63, -7.47, 36.73], [-9.04, -5.06, 36.73], [-6.22, -9.89, 36.72], [-5.58, -8.64, 34.56], [-8.39, -8.64, 34.54], [-6.89, -6.29, 34.54], [-7.62, -9.83, 32.42], [-8.98, -7.45, 32.31], [-6.27, -7.42, 32.24], [-3.49, -5.12, 43.18], [-4.84, -2.73, 43.28], [-10.42, -7.51, 43.28], [-9.71, -6.3, 41.08], [-4.25, -6.3, 41.08], [-2.74, -3.94, 41.07], [-3.5, -7.48, 38.9], [-4.9, -5.17, 38.91], [-2.09, -5.07, 38.9], [-3.5, -5.12, 36.73], [-4.92, -2.72, 36.71], [-10.36, -7.53, 36.75], [-9.69, -6.31, 34.58], [-4.24, -6.3, 34.56], [-2.74, -3.94, 34.56], [-3.49, -7.52, 32.45], [-4.85, -5.24, 32.21], [-2.19, -5.12, 32.43], [-3.49, -9.84, 43.18], [-4.84, -7.45, 43.28], [-6.28, -0.43, 43.28], [-9.71, -11.02, 41.08], [-4.25, -11.02, 41.08], [-11.02, -8.66, 41.07], [-7.64, -0.4, 38.9], [-4.9, -9.89, 38.91], [-10.37, -9.79, 38.9], [-3.5, -9.84, 36.73], [-4.9, -7.42, 36.73], [-6.22, -0.46, 36.74], [-9.69, -11.03, 34.59], [-4.25, -11.04, 34.55], [-11.02, -8.64, 34.59], [-7.67, -0.36, 32.32], [-4.92, -9.9, 32.39], [-10.46, -9.82, 32.52]], "relaxed_positions_A": [[-8.28, -6.34, 7.77], [-6.21, -1.82, 7.12], [-6.21, -2.95, 9.3], [-8.28, -4.3, 9.36], [-8.28, -5.91, 11.46], [-6.21, -1.63, 11.42], [-6.21, -2.95, 13.5], [-8.28, -4.3, 13.5], [-8.28, -5.9, 15.57], [-6.21, -1.6, 15.57], [-6.21, -2.95, 17.64], [-8.28, -4.3, 17.64], [-8.28, -5.9, 19.71], [-6.21, -1.6, 19.71], [-6.21, -2.95, 21.78], [-8.28, -4.3, 21.78], [-8.28, -5.9, 23.85], [-6.21, -1.6, 23.85], [-6.24, -2.97, 25.89], [-8.3, -4.34, 25.95], [-8.24, -6.07, 27.93], [-6.29, -1.58, 27.91], [-6.64, -2.94, 29.9], [-8.46, -4.57, 30.01], [-4.14, -6.34, 7.77], [-2.07, -1.82, 7.12], [-2.07, -2.95, 9.3], [-4.14, -4.3, 9.36], [-4.14, -5.91, 11.46], [-2.07, -1.63, 11.42], [-2.07, -2.95, 13.5], [-4.14, -4.3, 13.5], [-4.14, -5.9, 15.57], [-2.07, -1.6, 15.57], [-2.07, -2.95, 17.64], [-4.14, -4.3, 17.64], [-4.14, -5.9, 19.71], [-2.07, -1.6, 19.71], [-2.07, -2.95, 21.78], [-4.14, -4.3, 21.78], [-4.14, -5.9, 23.85], [-2.07, -1.6, 23.85], [-2.1, -2.99, 25.91], [-4.18, -4.31, 25.95], [-4.12, -5.8, 28.11], [-2.2, -1.65, 27.98], [-1.99, -2.91, 30.09], [-4.42, -4.02, 30.18], [-4.14, -0.44, 7.77], [-6.21, -7.72, 7.12], [-6.21, -8.85, 9.3], [-8.28, -10.2, 9.36], [-4.14, -0.01, 11.46], [-6.21, -7.53, 11.42], [-6.21, -8.85, 13.5], [-8.28, -10.2, 13.5], [-4.14, 0.0, 15.57], [-6.21, -7.5, 15.57], [-6.21, -8.85, 17.64], [-8.28, -10.2, 17.64], [-4.14, 0.0, 19.71], [-6.21, -7.5, 19.71], [-6.21, -8.85, 21.78], [-8.28, -10.2, 21.78], [-4.14, 0.0, 23.85], [-6.21, -7.5, 23.85], [-6.22, -8.84, 25.94], [-8.3, -10.21, 25.98], [-8.36, -11.78, 28.11], [-6.1, -7.57, 28.09], [-5.96, -8.92, 30.2], [-8.42, -10.0, 30.06], [-8.28, -0.44, 7.77], [-10.35, -7.72, 7.12], [-10.35, -8.85, 9.3], [-4.14, -10.2, 9.36], [-8.28, -0.01, 11.46], [-10.35, -7.53, 11.42], [-10.35, -8.85, 13.5], [-4.14, -10.2, 13.5], [0.0, 0.0, 15.57], [-10.35, -7.5, 15.57], [-10.35, -8.85, 17.64], [-4.14, -10.2, 17.64], [0.0, 0.0, 19.71], [-10.35, -7.5, 19.71], [-10.35, -8.85, 21.78], [-4.14, -10.2, 21.78], [0.0, 0.0, 23.85], [-10.35, -7.5, 23.85], [-10.38, -8.88, 25.89], [-4.18, -10.2, 25.9], [-0.14, -0.09, 27.88], [-10.42, -7.48, 27.9], [-10.51, -8.59, 30.08], [-3.85, -10.58, 30.09], [-3.42, -0.33, 43.25], [-8.91, -9.74, 43.35], [-2.07, -2.72, 43.35], [-1.35, -1.51, 41.15], [-4.18, -1.51, 41.15], [-6.8, -10.95, 41.14], [-3.42, -2.69, 38.97], [-4.83, -0.38, 38.98], [-2.01, -0.28, 38.98], [-3.42, -0.34, 36.79], [-8.97, -9.72, 36.78], [-2.01, -2.75, 36.79], [-1.37, -1.51, 34.63], [-4.18, -1.52, 34.57], [-6.78, -10.97, 34.58], [-3.41, -2.73, 32.45], [-4.62, -0.39, 32.33], [-2.02, -0.37, 32.31], [-7.56, -2.69, 43.25], [-0.63, -0.31, 43.35], [-6.21, -5.08, 43.35], [-5.49, -3.87, 41.15], [-8.32, -3.87, 41.15], [-6.8, -1.51, 41.14], [-7.56, -5.05, 38.97], [-8.97, -2.74, 38.98], [-6.15, -2.64, 38.98], [-7.56, -2.68, 36.79], [-0.69, -0.27, 36.79], [-6.15, -5.09, 36.75], [-5.5, -3.88, 34.48], [-8.34, -3.86, 34.6], [-6.82, -1.48, 34.56], [-7.58, -5.01, 32.49], [-8.95, -2.65, 32.36], [-6.34, -2.58, 32.33], [-7.56, -7.41, 43.25], [-8.91, -5.02, 43.35], [-6.21, -9.8, 43.35], [-5.49, -8.59, 41.15], [-8.32, -8.59, 41.15], [-6.8, -6.23, 41.14], [-7.56, -9.77, 38.97], [-8.97, -7.46, 38.98], [-6.15, -7.36, 38.98], [-7.56, -7.41, 36.8], [-8.97, -4.98, 36.79], [-6.15, -9.83, 36.77], [-5.5, -8.58, 34.59], [-8.31, -8.57, 34.59], [-6.82, -6.24, 34.59], [-7.55, -9.76, 32.47], [-8.9, -7.4, 32.34], [-6.16, -7.37, 32.22], [-3.42, -5.05, 43.25], [-4.77, -2.66, 43.35], [-10.35, -7.44, 43.35], [-9.63, -6.23, 41.15], [-4.18, -6.23, 41.15], [-2.66, -3.87, 41.14], [-3.42, -7.41, 38.97], [-4.83, -5.1, 38.98], [-2.01, -5.0, 38.98], [-3.42, -5.06, 36.8], [-4.84, -2.67, 36.76], [-10.28, -7.47, 36.81], [-9.61, -6.24, 34.64], [-4.16, -6.26, 34.61], [-2.64, -3.89, 34.59], [-3.38, -7.43, 32.46], [-4.82, -5.21, 32.22], [-2.12, -5.08, 32.43], [-3.42, -9.77, 43.25], [-4.77, -7.38, 43.35], [-6.21, -0.36, 43.35], [-9.63, -10.95, 41.15], [-4.18, -10.95, 41.15], [-10.94, -8.59, 41.14], [-7.56, -0.34, 38.97], [-4.83, -9.82, 38.98], [-10.29, -9.72, 38.98], [-3.42, -9.78, 36.8], [-4.84, -7.36, 36.78], [-6.14, -0.39, 36.78], [-9.61, -10.97, 34.59], [-4.18, -10.96, 34.58], [-10.94, -8.58, 34.63], [-7.63, -0.3, 32.35], [-4.89, -9.82, 32.37], [-10.38, -9.69, 32.53]], "largest_force_eV_per_A": 0.067}, "run_times": ["structure search with the learned potential PET-MAD and D3 (186 atoms): 276 s on 16 vCPUs (Intel Xeon).", "r²SCAN+rVV10 potentials and edges of a bulk crystal in our DFT code (4 atoms): 4 s on 16 vCPUs (AMD EPYC).", "HSE06 band edges of a bulk crystal in our DFT code (4 atoms): 7 s on 16 vCPUs (AMD EPYC).", "r²SCAN+rVV10 relaxation of a slab in our DFT code, 5 runs (90 to 186 atoms): 47 to 1,985 s each on 16 vCPUs (AMD EPYC, Intel Xeon).", "r²SCAN+rVV10 single point of a slab in our DFT code, 2 runs (186 atoms): 645 to 678 s each on 60 vCPUs (Intel Xeon).", "r²SCAN+rVV10 single point of a slab in our DFT code, 3 runs (90 to 96 atoms): 102 to 176 s each on 16 vCPUs (AMD EPYC)."]}